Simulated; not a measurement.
{"property": "nucleation of a metal on a surface: a small cluster, flat against heaped", "metal": "Mn", "atoms": 5, "substrate": "a free monolayer of MoS₂, with one top S in 16 missing", "series": ["Mn clusters on a free monolayer of MoS₂, with one top S in 16 missing, by the number of atoms", "Clusters of 5 atoms on a free monolayer of MoS₂, with one top S in 16 missing, by the metal", "Clusters of 5 Mn atoms, by the substrate"], "slab": "The sheet has the bulk crystal's lattice, and one atom is held so that it can't drift. Its cell has 47 atoms.", "method": "Plane-wave PAW DFT, with a dipole correction, a 2×2 k-mesh and 0.03 eV of Gaussian smearing, from which the energies are extrapolated to none. r²SCAN+rVV10 (cutoff 510 eV) chose the structures. PBEsol (420 eV) and rev-vdW-DF2 (420 eV) relaxed those again wherever they give a value, with no wider search. All are on r²SCAN+rVV10's lattice. In the DFT code each final energy had a search for lower electronic states with collinear spins, which doesn't try every magnetic order. There is no spin–orbit, zero-point or thermal term, and no vibrations were calculated. The free atom is in each method's lowest state, which needn't be the real atom's.", "search": "The learned potentials PET-MAD-S v1.6.0 and PET-OMat-S v1.0.0 (with D3) and a third one relaxed 490 random, grown and altered starts, and any that split or came within 4.3 Å of its periodic image was dropped. r²SCAN+rVV10 at 450 eV on a 1×1 k-mesh shifted off Γ began to relax 24 of their low structures, and went on with 9, of which 3 had the full settings. A potential also chose some of the relaxations' steps, but every structure here ends on DFT's own forces (at most 0.06 eV/Å, or 0.08 in the other relaxed methods).", "definitions": "A cluster is heaped if an atom sits on top of others, or stands over 1.2 Å above one and clearly further from the slab, so an upright one counts. Any other is called flat, and can be tilted, puckered or even three-dimensional. Either may be a saddle. One under which a bond of the slab has parted counts apart, as reacted. Reactions, alloying and defects weren't searched for. But for their difference, the energies are of the lower of flat and heaped, and a positive binding is a gain.", "known_errors": "This method missed our own marks against measurements. In r²SCAN+rVV10, dimers' binding on metals had a median error of 47% (0.09 eV; always guessing the measured median gives 34%), too strong in 6 of 14, with the right sign in 10 of 11 changes over 0.1 eV. Lone atoms' binding, nearly all on metals, had a median error of 26% (0.53 eV; always guessing the measured median gives 15%), too strong in 21 of 26, with the right sign in 48 of 62 changes over 0.1 eV. Whether the flat cluster of six is the lower gave the observed wetting in 50 of 59 pairs, and wrongly said 'wets' in 9 and 'does not wet' in 0, while guessing that metals alone are wetted gets 50. No nitride, silica or passivated face was among these. A search of twice the effort from another seed, on 25 random pairs of this sort, ended over 0.1 eV lower for 8 of 129 structures and as much higher for 1 (by at most 1.2 eV, or 11% of that one's binding against free atoms). It found 6 forms that the first hadn't, and missed 3. With a denser mesh (and a metal one layer thicker) or a wider sheet, the binding per atom of 12 clusters of four against free atoms moved by at most 0.09 eV (2%). Heaped less flat moved by at most 0.11 eV (10% of its mean size), but for one case whose new search missed the lowest heap, by 2.0 eV.", "doubts": ["The lone adatom sits in the cell's one vacancy, so a binding against lone adatoms or smaller clusters sets one cluster on one vacancy against parts that each have their own. It's far weaker than the binding of an atom that arrives over the perfect sheet, and a negative value doesn't mean that the atoms repel.", "Some of these results are doubtful; see the notes after them."], "note": "Its flat form's atoms differ in height by 1.7 Å, so that form isn't a level layer.", "energies_eV": {"heaped less flat, for the whole cluster (positive if flat is lower)": {"r²SCAN+rVV10": 0.04, "PBEsol": -1.32, "rev-vdW-DF2": -1.03}, "binding per atom, against lone adatoms": {"r²SCAN+rVV10": -1.13, "PBEsol": -0.74, "rev-vdW-DF2": -0.85}, "binding of the last atom, against a lone adatom": {"r²SCAN+rVV10": -1.29, "PBEsol": -0.79, "rev-vdW-DF2": -1.0}, "binding per atom, against free atoms": {"r²SCAN+rVV10": 2.34, "PBEsol": 3.09, "rev-vdW-DF2": 2.53}, "binding against two clusters, of 3 and 2 atoms": {"r²SCAN+rVV10": -0.93, "PBEsol": 0.62, "rev-vdW-DF2": 0.17}}, "agreement_on_the_sign": {"heaped less flat, for the whole cluster (positive if flat is lower)": "too close to tell, as a value is within 0.05 eV of zero", "binding per atom, against lone adatoms": "all 3 methods agree"}, "reacted_over_the_lowest_intact_in_r²SCAN+rVV10_eV": -1.24, "structures_in_r²SCAN+rVV10": {"surface_cell_ang": [[12.69, 0.0], [-6.35, 10.99]], "flat": {"shape": "three-dimensional", "raised_atoms": 0, "distances_between_neighbours_ang": [2.49, 2.62, 2.65, 2.75, 2.8, 2.9, 2.95], "each_atom's_nearest_in_the_slab_ang": ["S 2.51, S 2.84", "Mo 2.60, S 2.68, Mo 2.69, S 2.77, Mo 2.93", "S 2.35, S 2.55", "S 2.49, S 2.50, S 2.57", "S 2.46, S 2.59, S 2.61"], "heights_over_the_clean_slab's_highest_atom_but_H_ang": [1.99, 0.29, 1.54, 1.63, 1.69], "largest_move_of_a_slab_atom_but_H_ang": 0.17, "bader_charge_e": 2.4, "atoms'_Hirshfeld_moments_muB": [4.4, -4.0, 4.3, -4.5, -4.4], "moment_of_the_cell_muB": -5.0, "highest_filled_and_lowest_empty_level_on_the_mesh_from_the_vacuum_eV": [-3.97, -3.61], "binding_within_the_cluster_lifted_off_and_frozen_eV": 4.54, "binding_of_that_frozen_cluster_to_the_slab_eV": 7.15, "distance_to_its_periodic_image_ang": 8.1, "atoms_from_its_middle_ang": ["Mn -0.82 -0.53 0.57", "Mn 0.41 -2.14 -1.14", "Mn 2.08 -0.79 0.11", "Mn -2.24 1.79 0.20", "Mn 0.56 1.68 0.26"], "nearest_slab_atoms_ang": ["S 2.35 0.92 -1.48", "S -0.80 0.78 -1.58", "S -2.43 3.67 -1.43", "S 3.84 -1.84 -1.40", "S -4.00 0.89 -1.43", "S 0.75 3.64 -1.42", "Mo 0.75 -3.73 -3.17", "S -0.79 -4.51 -1.50", "Mo -0.88 -0.98 -3.19", "S -2.32 -1.85 -1.46", "Mo 2.30 -0.93 -3.03", "S 2.26 -4.53 -1.49", "Mo -2.43 1.83 -3.03", "Mo 0.76 1.84 -3.06"]}, "heaped": {"shape": "three-dimensional", "raised_atoms": 1, "distances_between_neighbours_ang": [2.41, 2.42, 2.53, 2.54, 2.6, 2.6, 2.62, 2.62, 2.89], "each_atom's_nearest_in_the_slab_ang": ["S 2.27, S 2.33", "S 2.27, S 2.33", "S 2.34, S 2.34", "S 4.15", "S 2.42, S 2.43"], "heights_over_the_clean_slab's_highest_atom_but_H_ang": [0.76, 0.77, 0.83, 3.02, 1.81], "largest_move_of_a_slab_atom_but_H_ang": 0.25, "bader_charge_e": 1.98, "atoms'_Hirshfeld_moments_muB": [3.4, 3.4, -3.9, -4.4, -4.0], "moment_of_the_cell_muB": -5.0, "highest_filled_and_lowest_empty_level_on_the_mesh_from_the_vacuum_eV": [-3.87, -3.47], "binding_within_the_cluster_lifted_off_and_frozen_eV": 5.65, "binding_of_that_frozen_cluster_to_the_slab_eV": 6.0, "distance_to_its_periodic_image_ang": 9.4, "atoms_from_its_middle_ang": ["Mn -1.27 -0.04 -0.68", "Mn 1.28 -0.04 -0.66", "Mn 0.00 2.01 -0.61", "Mn -0.01 0.14 1.58", "Mn 0.00 -2.08 0.37"], "nearest_slab_atoms_ang": ["S -3.29 0.67 -1.43", "S 3.29 0.67 -1.43", "S 1.62 -2.22 -1.43", "S -1.62 -2.22 -1.43", "S -1.64 3.44 -1.46", "S 1.65 3.44 -1.46", "Mo -1.65 1.56 -3.00", "Mo 1.65 1.56 -3.00", "Mo 0.00 -1.25 -2.99", "Mo -3.19 -1.18 -3.04", "Mo 3.19 -1.18 -3.04", "Mo 0.00 4.32 -3.04", "S 0.00 -4.88 -1.55"]}, "reacted": {"shape": "three-dimensional", "distances_between_neighbours_ang": [2.45, 2.53, 2.57, 2.58, 3.1, 3.21], "each_atom's_nearest_in_the_slab_ang": ["S 2.34", "S 2.48, Mo 2.69, S 2.72, Mo 2.80", "S 2.36", "S 2.34, S 2.37", "S 2.32, S 2.36"], "heights_over_the_clean_slab's_highest_atom_but_H_ang": [3.24, 0.59, 0.48, 1.28, 2.19], "slab_bonds_parted": {"Mo–S": 3}, "largest_move_of_a_slab_atom_but_H_ang": 2.86, "bader_charge_e": 2.84, "atoms'_Hirshfeld_moments_muB": [4.6, 3.8, 4.1, -4.0, -4.4], "moment_of_the_cell_muB": 3.0, "highest_filled_and_lowest_empty_level_on_the_mesh_from_the_vacuum_eV": [-4.44, -4.09], "distance_to_its_periodic_image_ang": 9.0, "atoms_from_its_middle_ang": ["Mn -0.02 -0.56 1.68", "Mn 1.32 0.64 -0.97", "Mn -2.06 -0.16 -1.07", "Mn 1.11 -1.70 -0.27", "Mn -0.35 1.77 0.63"], "nearest_slab_atoms_ang": ["S -2.11 0.39 1.22", "S -0.49 -2.81 -1.57", "S -0.47 2.60 -1.57", "S 2.73 -2.81 -1.60", "S 2.72 2.60 -1.56", "Mo 2.77 0.84 -3.23", "Mo -1.97 -1.92 -3.21", "Mo -3.59 0.81 -3.20", "Mo -0.44 0.78 -3.15", "Mo 1.08 -1.92 -3.17", "S -3.56 -2.76 -1.60", "S -5.12 -0.10 -1.59", "S 4.28 -0.08 -1.60", "S -3.58 2.59 -1.59"]}}, "lone_adatom": {"binding_against_the_free_atom_eV": {"r²SCAN+rVV10": 3.46, "PBEsol": 3.83, "rev-vdW-DF2": 3.38}, "in_r²SCAN+rVV10": {"each_atom's_nearest_in_the_slab_ang": ["Mo 2.65, Mo 2.65, Mo 2.66"], "heights_over_the_clean_slab's_highest_atom_but_H_ang": [0.27], "largest_move_of_a_slab_atom_but_H_ang": 0.1, "bader_charge_e": 0.67, "atoms'_Hirshfeld_moments_muB": [4.1], "moment_of_the_cell_muB": 3.0, "highest_filled_and_lowest_empty_level_on_the_mesh_from_the_vacuum_eV": [-5.57, -4.26]}}, "free_atom's_unpaired_electrons": {"r²SCAN+rVV10": 5.0, "PBEsol": 5.0, "rev-vdW-DF2": 5.0, "HSE06+D3(BJ)": 5.0}, "clean_slab_in_r²SCAN+rVV10": {"band_edges_from_the_vacuum_on_a_3x3_mesh_through_Gamma_eV": [-6.02, -4.85]}, "other_runs": "Those of the lone adatom, the clean slab and the other references are in this pair's record of two atoms, and each smaller cluster's in its own.", "notes_on_the_results": {"doubts": ["With 3 and 5 Mn a reacted structure lies lower in r²SCAN+rVV10, so the intact ones that the energies use are only metastable.", "The program questioned the state or energy of the flat cluster of 4 in HSE06+D3(BJ) (dispersion_reference_change)."]}, "run_times": ["relaxations with a learned potential, and not DFT, 5 runs (52 atoms): 1 to 19 s each on one shared H100.", "search for a cluster's structures on the learned potential PET-MAD-S v1.6.0 (52 atoms): 461 s on 8 vCPUs (AMD EPYC).", "search for a cluster's structures on the learned potential PET-OMat-S v1.0.0 (52 atoms): 206 s on 8 vCPUs (AMD EPYC).", "r²SCAN+rVV10 points of a first look at a cluster, in the DFT code, 9 runs (52 atoms): 12 to 16 s each on one H100.", "r²SCAN+rVV10 points of a first look at a cluster (first steps chosen on PET-MAD-S v1.6.0, corrected to them), in the DFT code, 11 runs (52 atoms): 20 to 33 s each on one H100.", "r²SCAN+rVV10 points of a first look at a cluster (first steps chosen on PET-OMat-S v1.0.0, corrected to them), in the DFT code, 4 runs (52 atoms): 19 to 24 s each on one H100.", "r²SCAN+rVV10 points that relax a cluster, in the DFT code, 2 runs (52 atoms): 13 to 17 s each on one H100.", "r²SCAN+rVV10 points that relax a cluster (first steps chosen on PET-OMat-S v1.0.0, corrected to them), in the DFT code, 4 runs (52 atoms): 23 to 53 s each on one H100.", "r²SCAN+rVV10 points that relax a cluster (first steps chosen on PET-MAD-S v1.6.0, corrected to them), in the DFT code, 3 runs (52 atoms): 34 to 53 s each on one H100.", "r²SCAN+rVV10 points that relax a cluster, with the search for lower states, in the DFT code (52 atoms): 40 s on one H100.", "r²SCAN+rVV10 points that relax a cluster, with the search for lower states (first steps chosen on PET-OMat-S v1.0.0, corrected to them), in the DFT code (52 atoms): 50 s on one H100.", "r²SCAN+rVV10 points that relax a cluster, with the search for lower states (first steps chosen on PET-MAD-S v1.6.0, corrected to them), in the DFT code (52 atoms): 52 s on one H100.", "PBEsol points that relax a cluster, with the search for lower states, in the DFT code (52 atoms): 34 s on one H100.", "rev-vdW-DF2 points that relax a cluster, with the search for lower states, in the DFT code (52 atoms): 38 s on one H100.", "r²SCAN+rVV10 single points of a cluster lifted off its slab, with the search for lower states, in the DFT code, 2 runs (5 atoms): 21 to 22 s each on one H100.", "PBEsol points that relax a cluster, with the search for lower states (first steps chosen on PET-OMat-S v1.0.0, corrected to them), in the DFT code (52 atoms): 51 s on one H100.", "rev-vdW-DF2 points that relax a cluster, with the search for lower states (first steps chosen on PET-OMat-S v1.0.0, corrected to them), in the DFT code (52 atoms): 41 s on one H100."]}